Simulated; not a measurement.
{"series": "Adsorption of SiMe3(NHSiMe3) on layered materials", "what_changes": "the material", "about": "These values are gathered from the members' own records, and the series may have further members that aren't given here. A pair of members is compared in the methods that have both. The methods disagree on it if two put it in opposite orders, each by more than any stated margin, and it's otherwise too close to tell if one is within that margin. Signs are counted likewise. A percentage is null where the mean size is within the margin. Agreement between methods doesn't show that they're right.", "quantities": [{"quantity": "adsorption energy, in eV", "methods_and_checks": ["Plane-wave PAW DFT, with one adsorbate in a periodic slab's cell. A learned potential proposed the poses, r²SCAN+rVV10 relaxed the best, and the other functionals took its lowest structure, which they relaxed again on metals and left as it was elsewhere, so another form may be lower in them. Each value is for the lowest structure found in which the adsorbate stays whole, counted from the clean slab and the free adsorbate, and is negative for binding. A member that reacted in every start, or in effect in its lowest structure, is missing. Reactions weren't searched for and no barrier was calculated, so a member with no remark on a lower product may be only metastable too. Members can also differ in their cell, as each one's coverage shows, and unlike surfaces in their slab's thickness and in how fully they're ended."], "members": [{"member": "a free sheet of graphene", "note": "0.8 per nm²; no bond to the surface; its class is unchecked against measurements", "r²SCAN+rVV10": -0.52, "rev-vdW-DF2": -0.52, "RPBE-D3": -0.54}, {"member": "a free monolayer of h-BN", "note": "0.7 per nm²; no bond to the surface; its class is unchecked against measurements", "r²SCAN+rVV10": -0.5, "rev-vdW-DF2": -0.49, "RPBE-D3": -0.51, "HSE06-D3": -0.58, "ωB97M-V": -0.6}, {"member": "a free monolayer of MoS₂", "note": "0.7 per nm²; no bond to the surface; its class is unchecked against measurements", "r²SCAN+rVV10": -0.52, "rev-vdW-DF2": -0.53, "RPBE-D3": -0.66, "HSE06-D3": -0.85, "ωB97M-V": -0.65}, {"member": "a free monolayer of WS₂", "note": "0.7 per nm²; no bond to the surface; its class is unchecked against measurements", "r²SCAN+rVV10": -0.52, "rev-vdW-DF2": -0.53, "RPBE-D3": -0.68, "HSE06-D3": -0.89, "ωB97M-V": -0.66}, {"member": "a free monolayer of WSe₂", "note": "0.7 per nm²; no bond to the surface; its class is unchecked against measurements", "r²SCAN+rVV10": -0.53, "rev-vdW-DF2": -0.51, "RPBE-D3": -0.7, "HSE06-D3": -0.92, "ωB97M-V": -0.66}], "agreement": {"margin": 0.05, "all methods": {"on_each_member's_sign": {"agree": 5, "disagree": 0}, "on_each_pair's_order": {"agree": 0, "disagree": 0, "too_close_to_tell": 10}}, "rev-vdW-DF2 against r²SCAN+rVV10": {"on_each_member's_sign": {"agree": 5, "disagree": 0}, "on_each_pair's_order": {"agree": 0, "disagree": 0, "too_close_to_tell": 10}, "mean_difference": 0.002, "mean_absolute_difference_as_percent_of_the_mean_size": 1.9, "mean_absolute_difference_in_changes_between_members_as_percent_of_their_mean_size": null}, "RPBE-D3 against r²SCAN+rVV10": {"on_each_member's_sign": {"agree": 5, "disagree": 0}, "on_each_pair's_order": {"agree": 0, "disagree": 0, "too_close_to_tell": 10}, "mean_difference": -0.1, "mean_absolute_difference_as_percent_of_the_mean_size": 19.3, "mean_absolute_difference_in_changes_between_members_as_percent_of_their_mean_size": null}, "HSE06-D3 against r²SCAN+rVV10": {"on_each_member's_sign": {"agree": 4, "disagree": 0}, "on_each_pair's_order": {"agree": 0, "disagree": 0, "too_close_to_tell": 6}, "mean_difference": -0.292, "mean_absolute_difference_as_percent_of_the_mean_size": 56.5, "mean_absolute_difference_in_changes_between_members_as_percent_of_their_mean_size": null}, "ωB97M-V against r²SCAN+rVV10": {"on_each_member's_sign": {"agree": 4, "disagree": 0}, "on_each_pair's_order": {"agree": 0, "disagree": 0, "too_close_to_tell": 6}, "mean_difference": -0.125, "mean_absolute_difference_as_percent_of_the_mean_size": 24.2, "mean_absolute_difference_in_changes_between_members_as_percent_of_their_mean_size": null}}}]}